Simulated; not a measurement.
{"formula": "Ra2TcF8", "space_group": "C2/m", "property": "Bader charges", "method": {"name": "r²SCAN, with Bader's analysis of the density", "program": "our DFT code", "known_error": "In our tests on over 100 crystals, our DFT code's and VASP's mean charges of an element differed by 0.01 e in the median, and by about 0.3 e at most, in perchlorates, where our DFT code's match a calculation with all the electrons."}, "notes": ["Sites are numbered by element in the order of the structure's list, and are given only where an element's atoms differ by 0.05 e or more.", "A Bader charge is not an oxidation state: in a salt it's usually smaller, and in an alloy it also counts how the atoms share the space.", "Our own script averages the atoms' charges, and gives any maximum of the density on a bond between two like atoms of a non-metal or metalloid to those atoms.", "The values leave out spin–orbit coupling.", "The remaining notes are on the crystal's structure and ground state.", "Nearly all the compounds of Ra from which the hull is built are copies of like elements' compounds, so a missing competing phase is likelier than usual.", "r²SCAN can choose the wrong magnetic order, or give one to a crystal that really has none."], "caution": "The crystal's structure or ground state is in some doubt; see the notes after the results.", "structure": {"cell": {"a": 10.961, "b": 8.169, "c": 5.063, "beta": 109.25}, "sites": [["Ra", "4i", 0.3337, 0, 0.6411], ["Tc", "2a", 0, 0, 0], ["F", "4i", 0.1088, 0, 0.7701], ["F", "4i", 0.4114, 0, 0.1946], ["F", "8j", 0.1142, 0.166, 0.2352]], "relaxed_in": "r²SCAN", "starting_structure": "a guess, made by putting other elements into another crystal's structure, with its cell estimated from like compounds, by learned potentials and a fit to DFT's volumes"}, "values": {"mean_charges_e": {"Ra": 1.79, "Tc": 2.43, "F": -0.75}, "charges_of_unlike_sites_e": {"F1": -0.69, "F2": -0.87, "F3": -0.72}, "mean_basin_volumes_Å3": {"Ra": 28.8, "Tc": 10.6, "F": 16.8}}, "ground_state": {"method": "r²SCAN", "program": "our DFT code", "energy_above_hull_meV_per_atom": 0, "magnetic_order": "ferromagnetic", "kind_of_order_is_decided_in_this_method": false}, "notes_on_the_results": {"notes": ["The basins leave out 5% of the cell, where the density is under 0.001 electrons per bohr³.", "The remaining notes are on the crystal's structure and ground state.", "The magnetic order is undecided, since the lowest states are too close to rank with confidence.", "Without a U, the gap in r²SCAN of a compound with moments on an open d shell can be several times too narrow."]}, "run_times": {"this_property": ["Our DFT code, r²SCAN single point with Bader charges (11 atoms, 224 k-points, spin-polarised): 38 s on 16 vCPUs (Intel Xeon)."]}}